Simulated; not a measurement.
{"material": "P6₃/mmc Mg₃BN₃(10-10) on Fdd2 Ag₂O₃(110)", "family": "junctions of semiconductors and insulators", "design": {"substrate": "Ag2O3", "film": "Mg3BN3", "fit": 1}, "method": "One abrupt interface between two stoichiometric slabs in vacuum, at 0 K, with the film strained to the substrate. Each crystal was relaxed beforehand in r²SCAN+rVV10 in VASP. The learned potential PET-MAD ranked its faces and endings, and with D3 chose the arrangement, and but for a ferromagnet set the film's thinning and inner displacements and each slab's far face, which DFT holds as they are. r²SCAN+rVV10 in our DFT code (PAW, 480 eV, dipole correction) relaxed up to 6 Å on each side of the interface, and the same atoms of each slab alone, for up to three pairs of endings. The values are those of the pair with the highest work of separation less what its two cuts cost in the potential. Band edges are those of the unstrained bulk crystals in HSE06, plus any spin–orbit shift from r²SCAN in VASP, lined up by the atoms' potentials in each slab's middle, and followed to the interface along any field there.", "check_against_measurements": {"summary": "The valence offsets were compared with published measurements on 103 pairs, whatever face was measured, and the conduction offsets on 40, many of them derived from measured gaps. They were 0.91 and 0.93 eV off (root mean square). Half of the valence offsets were within 0.38 eV, but 19 missed by over 1 eV, and the worst by 3.9 eV. Sorted afterwards, those with a face that is said to be made neutral by a partly filled plane, or with a warning of a field, did no better than predicting no change, and those with a gap of over 6 eV were about 1.2 eV off. The work and the dipole are unchecked. About a fifth of the library was added after this comparison: most of its magnets, ordered alloys and semimetals, every crystal of over 24 atoms, and those with Pr, Nd or a noble gas.", "properties": {"valence offset": {"bar": "missed, with a mean error in a change of 0.92 eV, against a bar of 0.35 and 1.76 for predicting no change", "least_change_taken_as_resolved": "0.95 eV"}, "conduction offset": {"bar": "missed, with a mean error in a change of 0.70 eV, against a bar of 0.35 and 1.42 for predicting no change", "least_change_taken_as_resolved": "0.95 eV"}}}, "warnings": ["Nothing tests whether the two crystals would react, or whether this interface could be grown. Other faces, endings or oxygen contents can give very different values."], "caution": "Some of these results are doubtful; see the notes after them.", "substrate": {"formula": "Ag2O3", "space_group": "Fdd2", "lattice_lengths_A": [10.478, 12.9, 3.621], "face": "(110)", "cells_in_the_ending": 1, "outer_planes_before_relaxing": "O, Ag at 0.7 Å, AgO₂ at 1.4 Å, AgO₂ at 2.7 Å", "hse06_gap_eV": 1.7, "spin_orbit_coupling_included": true, "bare_ionisation_energy_eV": 8.02, "bare_electron_affinity_eV": 6.31}, "film": {"formula": "Mg3BN3", "space_group": "P6_3/mmc", "lattice_lengths_A": [3.521, 3.521, 15.99], "face": "(10-10)", "cells_in_the_ending": 1, "outer_planes_before_relaxing": "Mg₂N, Mg₂B₂N₄ at 1.0 Å, Mg₂N at 2.0 Å", "hse06_gap_eV": 2.58, "spin_orbit_coupling_included": false, "bare_ionisation_energy_eV": 4.76, "bare_electron_affinity_eV": 2.19}, "fit": "1 cell of Mg₃BN₃(10-10) on 2 of Ag₂O₃(110), with [1-210] along [001], in 60.2 Å² and 204 atoms; the film is strained by +3.9% and +2.8% in the plane and −2.8% along its normal", "values": {"valence_offset_eV": 0.94, "conduction_offset_eV": 1.81, "work_of_separation_J_per_m2": 2.74, "shortest_distance_across_A": 1.26, "interface_dipole_eV": -2.32, "alignment": "staggered (type II), with the lower conduction edge in Ag₂O₃ and the higher valence edge in Mg₃BN₃"}, "standard_errors": {"valence_offset_eV": 0.07, "conduction_offset_eV": 0.07}, "definitions": {"valence_offset_eV": "The film's valence edge less the substrate's.", "conduction_offset_eV": "The film's conduction edge less the substrate's.", "work_of_separation_J_per_m2": "The energy to part the interface into two relaxed slabs, with the film still strained.", "shortest_distance_across_A": "The shortest distance between an atom of the substrate and one of the film.", "interface_dipole_eV": "How far joining raises the film's levels against the substrate's, from where a common vacuum level puts them.", "standard_errors": "Rough allowances for tied endings, a field in a slab or charge in r²SCAN's bands. They aren't statistical, and leave out the method's own error."}, "search": ["the learned potential PET-MAD, with D3's dispersion, relaxed 32 placings, and has a work of separation of 2.95 J/m² for this one", "Ag₂O₃ ends, before relaxing and in one cell of its face, in O, Ag at 0.7 Å, AgO₂ at 1.4 Å, AgO₂ at 2.7 Å", "Mg₃BN₃ ends, before relaxing and in one cell of its face, in Mg₂N, Mg₂B₂N₄ at 1.0 Å, Mg₂N at 2.0 Å"], "other_endings": [], "bonding": "shortest distance across 1.26 Å (N–O, the film's atom first); contacts within 1.17 times their covalent radii and 0.7 Å of both atoms' shortest: N–O 1.7 per nm² at 1.26 Å, Mg–O 13.3 per nm² at 1.91–2.19 Å, N–Ag 1.7 per nm² at 2.31 Å, B–Ag 3.3 per nm² at 2.63–2.65 Å, Mg–Ag 3.3 per nm² at 2.64–2.74 Å", "structure": {"cell_A": [[3.621, 0.0, 0.0], [0.0, 16.619, 0.0], [0.0, 0.0, 56.0]], "symbols": "O Ag O Ag O O Ag O Ag O O Ag O Ag O O Ag O Ag O O Ag O Ag O O Ag O Ag O O Ag O Ag O O Ag O Ag O O Ag O Ag O O Ag O Ag O O Ag O Ag O O Ag O Ag O O Ag O Ag O O Ag O Ag O O Ag O Ag O O Ag O Ag O O Ag O Ag O O Ag O Ag O O Ag O Ag O O Ag O Ag O O Ag O Ag O O Ag O Ag O O Ag O Ag O O Ag O Ag O Mg Mg N Mg Mg B B N N N N Mg Mg N Mg Mg N Mg Mg B B N N N N Mg Mg N Mg Mg N Mg Mg B B N N N N Mg Mg N Mg Mg N Mg Mg B B N N N N Mg Mg N Mg Mg N Mg Mg B B N N N N Mg Mg N Mg Mg N Mg Mg B B N N N N Mg Mg N", "substrate_atoms": 120, "positions_from_the_learned_potential_A": [[3.3, 2.69, 7.31], [1.52, 2.51, 8.02], [1.36, 4.85, 8.61], [1.6, 6.9, 8.86], [2.19, 0.57, 8.79], [0.46, 2.49, 9.94], [3.59, 4.43, 10.0], [3.27, 6.42, 10.12], [2.68, 1.22, 10.64], [1.44, 8.16, 11.35], [2.31, 4.09, 11.46], [2.73, 6.85, 12.06], [3.2, 1.68, 12.59], [0.0, 3.65, 12.84], [0.49, 5.61, 12.89], [2.3, 7.49, 13.95], [1.81, 1.15, 14.0], [1.4, 3.11, 14.23], [0.91, 6.24, 14.76], [3.28, 4.9, 15.45], [0.56, 0.75, 15.45], [0.91, 3.56, 16.14], [1.4, 6.69, 16.67], [1.81, 0.34, 16.9], [2.3, 2.31, 16.95], [0.49, 4.19, 18.01], [0.0, 6.16, 18.06], [3.21, 8.12, 18.29], [2.72, 2.94, 18.82], [1.47, 1.6, 19.52], [2.37, 5.75, 19.52], [2.72, 0.26, 20.21], [3.21, 3.39, 20.74], [0.0, 5.35, 20.97], [0.49, 7.32, 21.02], [2.3, 0.89, 22.08], [1.81, 2.86, 22.13], [1.4, 4.81, 22.36], [0.91, 7.95, 22.89], [3.28, 6.61, 23.58], [0.56, 2.45, 23.58], [0.91, 5.27, 24.28], [1.4, 0.09, 24.81], [1.81, 2.05, 25.04], [2.3, 4.02, 25.09], [0.49, 5.89, 26.15], [3.62, 7.86, 26.18], [3.08, 1.48, 26.53], [2.63, 4.69, 26.95], [1.21, 3.47, 27.48], [2.34, 7.43, 27.61], [2.18, 2.0, 28.33], [2.96, 5.11, 28.93], [3.52, 7.03, 29.11], [2.96, 0.7, 29.63], [1.72, 2.74, 30.12], [1.47, 4.71, 30.29], [1.14, 6.65, 30.73], [3.54, 2.21, 31.39], [0.1, 4.49, 31.77], [3.3, 11.0, 7.31], [1.52, 10.82, 8.02], [1.36, 13.16, 8.61], [1.6, 15.21, 8.86], [2.19, 8.88, 8.79], [0.46, 10.8, 9.94], [3.59, 12.74, 10.0], [3.27, 14.73, 10.12], [2.68, 9.53, 10.64], [1.44, 16.47, 11.35], [2.31, 12.4, 11.46], [2.73, 15.16, 12.06], [3.2, 9.99, 12.59], [0.0, 11.95, 12.84], [0.49, 13.92, 12.89], [2.3, 15.8, 13.95], [1.81, 9.46, 14.0], [1.4, 11.42, 14.23], [0.91, 14.55, 14.76], [3.28, 13.21, 15.45], [0.56, 9.06, 15.45], [0.91, 11.87, 16.14], [1.4, 15.0, 16.67], [1.81, 8.65, 16.9], [2.3, 10.62, 16.95], [0.49, 12.5, 18.01], [0.0, 14.47, 18.06], [3.21, 16.43, 18.29], [2.72, 11.25, 18.82], [1.47, 9.91, 19.52], [2.37, 14.06, 19.52], [2.72, 8.57, 20.21], [3.21, 11.7, 20.74], [0.0, 13.66, 20.97], [0.49, 15.63, 21.02], [2.3, 9.2, 22.08], [1.81, 11.17, 22.13], [1.4, 13.12, 22.36], [0.91, 16.25, 22.89], [3.28, 14.92, 23.58], [0.56, 10.76, 23.58], [0.91, 13.58, 24.28], [1.4, 8.4, 24.81], [1.81, 10.36, 25.04], [2.3, 12.32, 25.09], [0.52, 14.21, 26.12], [3.57, 16.17, 26.17], [3.22, 9.83, 26.47], [2.81, 12.97, 26.97], [1.56, 11.66, 27.87], [2.26, 15.63, 27.51], [2.84, 10.21, 28.43], [3.45, 13.5, 28.86], [3.3, 15.45, 29.16], [0.48, 8.91, 29.23], [2.56, 10.8, 30.39], [1.41, 12.5, 29.83], [0.19, 15.59, 31.14], [1.97, 8.69, 30.96], [2.71, 13.16, 32.31], [0.97, 7.81, 48.59], [0.97, 3.83, 48.69], [0.97, 5.83, 48.64], [2.78, 13.68, 47.65], [2.78, 5.69, 47.8], [2.78, 10.08, 47.83], [2.78, 1.72, 47.84], [2.78, 11.41, 47.68], [2.78, 8.72, 47.9], [2.78, 3.09, 47.95], [2.78, 0.42, 47.65], [0.97, 11.85, 46.77], [0.97, 16.22, 47.02], [0.97, 14.03, 46.95], [2.78, 7.86, 45.83], [2.78, 3.61, 45.8], [2.78, 5.74, 45.77], [0.97, 14.19, 44.87], [0.97, 5.78, 44.87], [0.97, 9.86, 44.83], [0.97, 1.5, 44.88], [0.97, 11.2, 44.79], [0.97, 8.51, 44.88], [0.97, 2.85, 44.88], [0.97, 0.15, 44.86], [2.78, 11.96, 43.92], [2.78, 16.16, 43.92], [2.78, 14.06, 43.91], [0.97, 7.85, 42.85], [0.97, 3.65, 42.85], [0.97, 5.75, 42.86], [2.78, 14.06, 41.88], [2.78, 5.75, 41.92], [2.78, 9.9, 41.9], [2.78, 1.59, 41.9], [2.78, 11.25, 41.9], [2.78, 8.56, 41.9], [2.78, 2.94, 41.9], [2.78, 0.25, 41.91], [0.97, 11.96, 40.95], [0.97, 16.16, 40.96], [0.97, 14.06, 40.94], [2.79, 7.85, 39.89], [2.78, 3.65, 39.88], [2.78, 5.75, 39.9], [0.97, 14.06, 38.92], [0.97, 5.75, 38.96], [0.97, 9.9, 38.94], [0.97, 1.59, 38.94], [0.97, 11.25, 38.94], [0.97, 8.56, 38.94], [0.97, 2.94, 38.93], [0.97, 0.25, 38.94], [2.78, 11.96, 37.99], [2.78, 16.16, 37.99], [2.78, 14.06, 37.98], [0.95, 7.84, 36.88], [0.99, 3.63, 36.93], [0.97, 5.74, 36.92], [2.7, 13.95, 35.93], [2.78, 5.46, 35.93], [2.74, 10.05, 35.98], [2.83, 1.75, 36.03], [2.74, 11.4, 35.96], [2.76, 8.71, 36.02], [2.81, 3.09, 36.0], [2.86, 0.4, 36.11], [0.92, 12.02, 34.92], [1.05, 16.21, 35.22], [0.85, 14.11, 34.95], [2.71, 7.74, 34.14], [2.89, 3.67, 33.61], [2.63, 5.73, 33.91], [0.45, 14.74, 32.94], [0.84, 6.05, 32.76], [0.96, 9.54, 33.24], [1.4, 1.15, 33.3], [1.01, 10.88, 33.22], [0.91, 8.22, 33.23], [1.08, 2.44, 33.39], [1.71, 16.46, 33.26], [2.85, 11.2, 32.23], [1.97, 16.44, 31.21], [1.7, 13.51, 31.59]], "relaxed_positions_A": [[3.3, 2.69, 7.31], [1.52, 2.51, 8.02], [1.36, 4.85, 8.61], [1.6, 6.9, 8.86], [2.19, 0.57, 8.79], [0.46, 2.49, 9.94], [3.59, 4.43, 10.0], [3.27, 6.42, 10.12], [2.68, 1.22, 10.64], [1.44, 8.16, 11.35], [2.31, 4.09, 11.46], [2.73, 6.85, 12.06], [3.2, 1.68, 12.59], [0.0, 3.65, 12.84], [0.49, 5.61, 12.89], [2.3, 7.49, 13.95], [1.81, 1.15, 14.0], [1.4, 3.11, 14.23], [0.91, 6.24, 14.76], [3.28, 4.9, 15.45], [0.56, 0.75, 15.45], [0.91, 3.56, 16.14], [1.4, 6.69, 16.67], [1.81, 0.34, 16.9], [2.3, 2.31, 16.95], [0.49, 4.19, 18.01], [0.0, 6.16, 18.06], [3.21, 8.12, 18.29], [2.72, 2.94, 18.82], [1.47, 1.6, 19.52], [2.37, 5.75, 19.52], [2.72, 0.26, 20.21], [3.21, 3.39, 20.74], [0.0, 5.35, 20.97], [0.49, 7.32, 21.02], [2.3, 0.89, 22.08], [1.81, 2.86, 22.13], [1.4, 4.81, 22.36], [0.91, 7.95, 22.89], [3.28, 6.61, 23.58], [0.56, 2.45, 23.58], [0.91, 5.27, 24.28], [1.4, 0.09, 24.81], [1.81, 2.05, 25.04], [2.3, 4.02, 25.09], [0.47, 5.89, 26.15], [3.63, 7.86, 26.18], [3.06, 1.47, 26.54], [2.63, 4.68, 26.95], [1.24, 3.44, 27.49], [2.35, 7.43, 27.58], [2.23, 2.0, 28.35], [2.93, 5.11, 28.93], [3.51, 7.01, 29.09], [3.01, 0.69, 29.64], [1.8, 2.73, 30.14], [1.47, 4.71, 30.32], [1.09, 6.65, 30.73], [3.54, 2.28, 31.42], [0.11, 4.47, 31.84], [3.3, 11.0, 7.31], [1.52, 10.82, 8.02], [1.36, 13.16, 8.61], [1.6, 15.21, 8.86], [2.19, 8.88, 8.79], [0.46, 10.8, 9.94], [3.59, 12.74, 10.0], [3.27, 14.73, 10.12], [2.68, 9.53, 10.64], [1.44, 16.47, 11.35], [2.31, 12.4, 11.46], [2.73, 15.16, 12.06], [3.2, 9.99, 12.59], [0.0, 11.95, 12.84], [0.49, 13.92, 12.89], [2.3, 15.8, 13.95], [1.81, 9.46, 14.0], [1.4, 11.42, 14.23], [0.91, 14.55, 14.76], [3.28, 13.21, 15.45], [0.56, 9.06, 15.45], [0.91, 11.87, 16.14], [1.4, 15.0, 16.67], [1.81, 8.65, 16.9], [2.3, 10.62, 16.95], [0.49, 12.5, 18.01], [0.0, 14.47, 18.06], [3.21, 16.43, 18.29], [2.72, 11.25, 18.82], [1.47, 9.91, 19.52], [2.37, 14.06, 19.52], [2.72, 8.57, 20.21], [3.21, 11.7, 20.74], [0.0, 13.66, 20.97], [0.49, 15.63, 21.02], [2.3, 9.2, 22.08], [1.81, 11.17, 22.13], [1.4, 13.12, 22.36], [0.91, 16.25, 22.89], [3.28, 14.92, 23.58], [0.56, 10.76, 23.58], [0.91, 13.58, 24.28], [1.4, 8.4, 24.81], [1.81, 10.36, 25.04], [2.3, 12.32, 25.09], [0.53, 14.2, 26.12], [3.59, 16.17, 26.18], [3.22, 9.82, 26.45], [2.82, 12.96, 26.96], [1.58, 11.63, 27.83], [2.3, 15.6, 27.52], [2.86, 10.19, 28.41], [3.44, 13.48, 28.88], [3.3, 15.42, 29.18], [0.51, 8.89, 29.18], [2.58, 10.8, 30.37], [1.39, 12.44, 29.8], [0.17, 15.57, 31.16], [1.93, 8.69, 30.96], [2.68, 13.18, 32.23], [0.98, 7.83, 48.63], [0.98, 3.84, 48.74], [0.98, 5.84, 48.68], [2.79, 13.7, 47.7], [2.79, 5.71, 47.84], [2.79, 10.09, 47.87], [2.79, 1.73, 47.88], [2.79, 11.42, 47.72], [2.79, 8.73, 47.95], [2.79, 3.1, 47.99], [2.79, 0.43, 47.69], [0.98, 11.87, 46.81], [0.98, 16.23, 47.07], [0.98, 14.04, 46.99], [2.79, 7.87, 45.88], [2.79, 3.62, 45.84], [2.79, 5.76, 45.81], [0.98, 14.2, 44.91], [0.98, 5.79, 44.92], [0.98, 9.87, 44.87], [0.98, 1.51, 44.92], [0.98, 11.21, 44.83], [0.99, 8.52, 44.92], [0.98, 2.86, 44.92], [0.98, 0.16, 44.9], [2.79, 11.97, 43.96], [2.79, 16.17, 43.96], [2.8, 14.07, 43.95], [0.99, 7.86, 42.89], [0.98, 3.66, 42.89], [0.98, 5.76, 42.9], [2.79, 14.07, 41.92], [2.79, 5.76, 41.97], [2.79, 9.92, 41.94], [2.79, 1.61, 41.94], [2.8, 11.26, 41.94], [2.79, 8.57, 41.94], [2.79, 2.95, 41.94], [2.79, 0.26, 41.95], [0.98, 11.97, 40.99], [0.98, 16.17, 41.0], [0.98, 14.07, 40.99], [2.8, 7.86, 39.93], [2.79, 3.66, 39.92], [2.79, 5.76, 39.94], [0.98, 14.07, 38.96], [0.98, 5.76, 39.0], [0.98, 9.92, 38.98], [0.98, 1.61, 38.98], [0.98, 11.26, 38.98], [0.98, 8.57, 38.98], [0.98, 2.95, 38.98], [0.98, 0.26, 38.98], [2.79, 11.97, 38.03], [2.79, 16.17, 38.04], [2.8, 14.07, 38.02], [0.96, 7.88, 36.94], [1.01, 3.62, 36.97], [0.98, 5.76, 36.94], [2.71, 13.94, 35.96], [2.79, 5.48, 35.98], [2.75, 10.06, 36.02], [2.85, 1.76, 36.05], [2.74, 11.42, 35.98], [2.76, 8.72, 36.08], [2.83, 3.11, 36.02], [2.88, 0.41, 36.13], [0.93, 12.01, 34.95], [1.08, 16.23, 35.26], [0.87, 14.11, 34.95], [2.69, 7.77, 34.21], [2.89, 3.66, 33.69], [2.61, 5.75, 33.94], [0.38, 14.79, 32.99], [0.84, 6.08, 32.78], [0.95, 9.56, 33.24], [1.41, 1.16, 33.3], [1.02, 10.9, 33.2], [0.88, 8.23, 33.27], [1.09, 2.46, 33.4], [1.7, 16.47, 33.26], [2.86, 11.2, 32.22], [1.95, 16.46, 31.2], [1.66, 13.5, 31.56]], "largest_force_eV_per_A": 0.078}, "notes_on_the_results": {"known_limit": "An outer plane is only partly filled on Ag₂O₃(110) (which keeps O of a plane of O₂). Such a face's bare levels may be far from a real surface's, and so may the line-up where the crystals hardly bond. The comparison with measurements didn't count these among its partly filled polar planes. The crystals have begun to react or mix, which the values include, where atoms have lost at least half of their shortest bonds to their own crystal and are bonded to the other: 1 O of Ag₂O₃ (from Ag to Mg), 1 O of Ag₂O₃ (from Ag to N), 1 Mg of Mg₃BN₃ (from N to O) and 1 N of Mg₃BN₃ (from Mg to O). Our DFT code often warns that a k-mesh, which is shifted off Γ, lacks the crystal's symmetry. For 107 bulk crystals with that warning, the HSE06 gaps were within 0.1 eV of VASP's. Its effect on the slabs is untested.", "warnings": ["The slab of Ag₂O₃ carries a field, by which its levels are put 0.37 eV lower at the interface than in its middle. The values are less sure for that.", "Alone, the slab of Ag₂O₃ has states deep in its gap, as a face that isn't fully reconstructed does. Its bare levels, the dipole and the work may therefore be far from a real surface's.", "The slab of Mg₃BN₃ carries a field, by which its levels are put 0.27 eV higher at the interface than in its middle. The values are less sure for that.", "In the slab of Mg₃BN₃, the elements' potentials have shifted from the bulk's by amounts that differ by 0.28 eV, and their mean places its edges.", "The joined cell has next to no gap in r²SCAN, so the offsets depend on how the states there are filled.", "The interface has rearranged, moving an atom of O in Ag₂O₃ by 1.7 Å and an atom of N in Mg₃BN₃ by 1.4 Å. The work includes that, and another search could end elsewhere."]}, "run_times": ["structure search with the learned potential PET-MAD and D3 (204 atoms): 744 s on 16 vCPUs (AMD EPYC).", "r²SCAN+rVV10 potentials and edges of a bulk crystal in our DFT code, 2 runs (10 to 14 atoms): 5 to 10 s each on 16 vCPUs (AMD EPYC, Intel Xeon).", "HSE06 band edges of a bulk crystal in our DFT code, 2 runs (10 to 14 atoms): 7 to 29 s each on 16 vCPUs (AMD EPYC, Intel Xeon).", "r²SCAN+rVV10 relaxation of a slab in our DFT code, 3 runs (84 to 204 atoms): 68 to 1,475 s each on 16 vCPUs (AMD EPYC, Intel Xeon).", "r²SCAN+rVV10 single point of a slab in our DFT code, 3 runs (84 to 204 atoms): 72 to 523 s each on 16 vCPUs (AMD EPYC, Intel Xeon)."]}